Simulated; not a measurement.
{"series": "Pairs of Cl on a site of C with a defect on a site of C in 4H-SiC, at the charge +2", "what_changes": "the partner", "about": "These values are gathered from the members' own records, and the series may have further members that aren't given here. A pair of members is compared in the methods that have both. The methods disagree on it if two put it in opposite orders, each by more than any stated margin, and it's otherwise too close to tell if one is within that margin. Signs are counted likewise. A percentage is null where the mean size is within the margin. Agreement between methods doesn't show that they're right.", "quantities": [{"quantity": "the relaxation volume with the Fermi level tied to the conduction band's edge, in Å³", "methods_and_checks": ["Plane-wave PAW DFT, from supercells' stresses, with each method on its own lattice. Against measurements, and as a share of their mean size, HSE06 missed the volumes of 12 dopants in Si, Ge, GaAs and diamond by 20% on average, the pressure shifts of 16 levels in Si, Ge, GaAs and InP by 19%, and the traceless dipoles of 6 defects in Si and diamond by 26%, with every clear sign right. Most of those levels' shifts are largely the band's own. No other host was checked, and so no oxide or nitride."], "members": [{"member": "B on a site of C", "HSE06": 15.7, "DD-r²SCAN": 15.9, "r²SCAN": 16.1}, {"member": "N on a site of C", "HSE06": 12.2, "DD-r²SCAN": 12.5, "r²SCAN": 12.6}, {"member": "a vacancy of C", "HSE06": 8.5, "DD-r²SCAN": 9.0, "r²SCAN": 9.2}], "agreement": {"margin": 0.7, "all methods": {"on_each_member's_sign": {"agree": 3, "disagree": 0}, "on_each_pair's_order": {"agree": 3, "disagree": 0}}, "DD-r²SCAN against HSE06": {"on_each_member's_sign": {"agree": 3, "disagree": 0}, "on_each_pair's_order": {"agree": 3, "disagree": 0}, "mean_difference": 0.333, "mean_absolute_difference_as_percent_of_the_mean_size": 2.7, "mean_absolute_difference_in_changes_between_members_as_percent_of_their_mean_size": 4.2}, "r²SCAN against HSE06": {"on_each_member's_sign": {"agree": 3, "disagree": 0}, "on_each_pair's_order": {"agree": 3, "disagree": 0}, "mean_difference": 0.5, "mean_absolute_difference_as_percent_of_the_mean_size": 4.1, "mean_absolute_difference_in_changes_between_members_as_percent_of_their_mean_size": 4.2}}}]}